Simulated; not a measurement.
{"property": "how strain changes a point defect's energies", "host": "cuprite Cu2O", "formula": "Cu2O", "defect": "Mg on a site of Cu paired with a vacancy of O", "symbol": "Mg_Cu–v_O", "method": "Plane-wave PAW DFT, in a supercell of 120 sites with one k-point away from Γ, Gaussian smearing of 0.01 eV and no symmetry, at 0 K and without vibrations, dispersion or spin–orbit coupling. Each charge starts from its own lowest site, structure and spin, which a search of many sites, rebonded shapes and random moves had found in r²SCAN and HSE06, without strain and with an older build. HSE06 relaxed the atoms to 0.005 eV/Å without strain, and to 0.01 at each strain of the series. DD-r²SCAN and r²SCAN each moved the atoms again, without strain. Each method has its own lattice and elastic constants, and its cutoff's middle is 510 eV in HSE06, 570 eV in DD-r²SCAN and 570 eV in r²SCAN. DD-r²SCAN is a dielectric-dependent global hybrid on r²SCAN, whose 12.1% of exact exchange is the inverse of r²SCAN's optical permittivity. Each relaxed cell was searched for lower electronic states. A strained one starts from the unstrained structure and magnetic order, so another form may come lower under strain. Dipoles come from the stress less the perfect supercell's, averaged over the defect's own symmetry. Charged formation energies have Kumagai and Oba's correction, with r²SCAN's static permittivity and its slope in the strain. Their dipoles take the band edge's own slope, in place of the program's estimated offset.", "known_error": "Against measurements, and as a share of their mean size, HSE06 missed the volumes of 12 dopants in Si, Ge, GaAs and diamond by 20% on average, the pressure shifts of 16 levels in Si, Ge, GaAs and InP by 19%, and the traceless dipoles of 6 defects in Si and diamond by 26%, with every clear sign right. Most of those levels' shifts are largely the band's own. No other host was checked, and so no oxide or nitride.", "definitions": "Strain and stress are positive in tension. The conventional cell's a lies along x and its b in the plane of x and y, and tensors are listed as xx, yy, zz, yz, xz and xy. The elastic dipole is minus the formation energy's slope in the strain, with the atoms' chemical potentials fixed. The relaxation volume is that energy's slope in the pressure, where 1 Å³ is 6.24 meV/GPa. It's the crystal's change of volume at a fixed number of sites. An atom's listed neighbours are only its nearest, and may leave out bonds that are over about a tenth longer. So these volumes and the series leave out the new site that a vacancy's atom may take elsewhere, which its formation volume and enthalpy would include. A charged defect's values depend on where its electrons go, and have the Fermi level tied to the valence band's top unless they name the conduction band. Where a strain splits either edge, dipoles and slopes take its mean, while the series takes the highest valence state and the lowest conduction one. Under biaxial strain the crystal is a film on the named plane with a free face, and under uniaxial stress a bar along the named direction with free sides, both by linear elasticity. Slopes are for the printed orientation under each equivalent plane or direction. The series takes at each sign the one that lowers the energy most, as if the defect could turn. The values hold only for the printed form and its copies under the host's symmetry. Any form on an unlike site or along an unlike bond wasn't strained, though it can lie close in energy and have slopes of the other sign.", "notes": ["By the search it can also take the charge 0 and +1, at which it wasn't strained."], "host_crystal": {"space_group": "Pn-3m", "a_b_c_Å": {"HSE06": [4.282, 4.282, 4.282], "DD-r²SCAN": [4.249, 4.249, 4.249], "r²SCAN": [4.247, 4.247, 4.247]}, "volume_per_atom_Å3": {"HSE06": 13.08, "DD-r²SCAN": 12.78, "r²SCAN": 12.77}, "bulk_modulus_GPa": {"HSE06": 114, "DD-r²SCAN": 126, "r²SCAN": 128}, "elastic_constants_in_HSE06_GPa": {"C11": 127, "C12": 108, "C44": 13}, "band_gap_eV": {"HSE06": 1.97, "DD-r²SCAN": 1.83, "r²SCAN": 0.79}, "gap_under_pressure_meV_per_GPa": {"HSE06": 23.9, "DD-r²SCAN": 20.7, "r²SCAN": 18.2}, "dipole_to_add_per_unit_charge_for_the_conduction_band_in_HSE06_eV": [2.7, 2.7, 2.7, 0.0, 0.0, 0.0]}, "states": [{"charge": -1, "net_spin_μB": 0, "structure_in_HSE06": {"point_group_within_0.1_Å": "1", "in_words": "One Mg lies between the sites, with 4 O at 1.89 to 2.14 Å and 2 Cu at 2.72 to 2.73 Å. One O lies between the sites, with 2 Cu at 1.89 to 1.94 Å, 1 Mg at 1.89 Å and 1 Cu at 2.20 Å. One Cu lies between the sites, with 1 O at 1.89 Å and 5 Cu at 2.38 to 2.62 Å. A site of Cu, which in the perfect crystal has 2 neighbours at a mean 1.85 Å, is empty, with 1 O at 1.65 Å and 1 O at 1.88 Å from its middle. A site of Cu, which in the perfect crystal has 2 neighbours at a mean 1.85 Å, is empty, with 1 O at 1.94 Å from its middle. A site of O, which in the perfect crystal has 4 neighbours at a mean 1.85 Å, is empty, with 1 Cu at 1.57 Å and 2 Cu at 1.92 to 1.95 Å from its middle. In all, the count of empty sites is 4, and that of guests and atoms off their own sites 3. The host's other largest moves are Cu by 0.60 Å, Cu by 0.51 Å, Cu by 0.48 Å and Cu by 0.47 Å.", "nearest_atoms_Å": ["Mg 1.79 0.31 -0.54", "O 0.56 -1.02 -0.01", "Cu -1.00 -0.06 0.42", "Cu -2.13 2.18 0.80", "Cu -2.13 0.42 2.61", "Cu -0.27 -1.94 -1.50", "Cu -3.60 0.19 0.58", "O 1.25 1.22 -2.26", "O 3.42 -0.81 -0.42", "Cu -2.29 -0.19 -1.60", "Cu -2.34 -2.00 0.11", "O 1.57 1.35 1.31", "Cu 2.39 -2.07 0.64", "Cu 2.63 2.64 0.57"]}, "Bader_charges_and_volumes_in_HSE06": "Mg +1.73 e and 5.2 Å³; O -1.33 e and 13.1 Å³; Cu +0.28 e and 13.8 Å³; the perfect host's Cu +0.58 e and 14.2 Å³; the perfect host's O -1.16 e and 10.9 Å³", "elastic_dipole_eV": {"HSE06": [-15.6, -16.2, -20.9, -0.3, 3.8, 2.9], "DD-r²SCAN": [-20.1, -21.0, -25.4, -0.4, 3.8, 2.6], "r²SCAN": [-21.6, -22.4, -26.4, -0.3, 3.3, 2.2]}, "relaxation_volume_Å3": {"HSE06": -24.7, "DD-r²SCAN": -28.1, "r²SCAN": -29.4}, "relaxation_volume_with_the_Fermi_level_at_the_conduction_band_Å3": {"HSE06": -28.6, "DD-r²SCAN": -31.4, "r²SCAN": -32.3}, "slopes_of_the_formation_energy": {"meV_per_%_of_biaxial_strain": {"(0 0 1)": {"HSE06": -38, "DD-r²SCAN": -34, "r²SCAN": -21}, "(0 1 0)": {"HSE06": 90, "DD-r²SCAN": 89, "r²SCAN": 87}, "(1 0 0)": {"HSE06": 107, "DD-r²SCAN": 113, "r²SCAN": 111}}, "meV_per_%_of_strain_under_uniaxial_stress": {"[1 1 0]": {"HSE06": -51, "DD-r²SCAN": -47, "r²SCAN": -39}, "[1 0 1]": {"HSE06": -20, "DD-r²SCAN": -29, "r²SCAN": -35}, "[1 0 -1]": {"HSE06": 81, "DD-r²SCAN": 79, "r²SCAN": 71}, "[1 -1 0]": {"HSE06": 26, "DD-r²SCAN": 28, "r²SCAN": 30}, "[0 1 1]": {"HSE06": 39, "DD-r²SCAN": 37, "r²SCAN": 27}, "[0 1 -1]": {"HSE06": 33, "DD-r²SCAN": 27, "r²SCAN": 18}}}}], "agreement_of_the_methods": "Each of the defect's volumes and slopes has 3 methods. Of the 11 that aren't close to zero, they agree on every sign, and their range is a median 16% of the largest size.", "series_in_HSE06": {"hydrostatic_pressure": {"volume_change_%": [-1.5, 0.0, 1.5], "pressure_GPa": [1.77, 0.0, -1.64], "band_gap_eV": [2.007, 1.966, 1.925], "charge_-1": {"change_in_formation_energy_meV": [-283, 0, 238], "mean_distance_from_Mg_to_its_3_nearest_O_Å": [1.955, 1.965, 1.975], "mean_distance_from_an_empty_site_of_O_to_its_neighbours_less_any_that_has_left_its_site_Å": [1.788, 1.816, 1.861]}}, "biaxial_strain_on_(0 0 1)_unless_another_is_named": {"strain_%": [-2.0, -1.0, 0.0, 1.0, 2.0], "stress_GPa": [-1.04, -0.52, 0.0, 0.51, 1.02], "volume_change_per_unit_strain": 0.3, "band_gap_eV": [1.921, 1.945, 1.966, 1.904, 1.847], "rise_of_the_valence_top_beyond_its_mean_slope_meV": [54, 27, 0, 51, 96], "charge_-1": {"plane": ["(1 0 0)", "(1 0 0)", null, "(0 0 1)", "(0 0 1)"], "change_in_formation_energy_meV": [-264, -133, 0, -89, -169], "mean_distance_from_Mg_to_its_3_nearest_O_Å": [1.961, 1.963, 1.965, 1.967, 1.969], "mean_distance_from_an_empty_site_of_O_to_its_neighbours_less_any_that_has_left_its_site_Å": [1.805, 1.812, 1.816, 1.82, 1.828]}}, "uniaxial_stress_along_[1 1 0]_unless_another_is_named": {"strain_%": [-1.0, 0.0, 1.0], "stress_GPa": [-0.35, 0.0, 0.35], "volume_change_per_unit_strain": 0.1, "band_gap_eV": [1.945, 1.966, 1.945], "rise_of_the_valence_top_beyond_its_mean_slope_meV": [23, 0, 17], "charge_-1": {"direction": ["[1 0 -1]", null, "[1 1 0]"], "change_in_formation_energy_meV": [-101, 0, -67], "mean_distance_from_Mg_to_its_3_nearest_O_Å": [1.965, 1.965, 1.965], "mean_distance_from_an_empty_site_of_O_to_its_neighbours_less_any_that_has_left_its_site_Å": [1.817, 1.816, 1.822]}}}, "run_times": ["HSE06 relaxation and search for lower states of the perfect supercell, in the DFT code (120 atoms): 37 s on one H200.", "HSE06 relaxation and search for lower states, in the DFT code (119 atoms): 45 s on one H100.", "HSE06 relaxations and searches for lower states under strain of the perfect supercell, in the DFT code, 5 runs (120 atoms): 63 to 123 s each on one H200.", "HSE06 relaxations and searches for lower states under strain, in the DFT code (119 atoms): 293 s on one H100.", "DD-r²SCAN relaxation and search for lower states of the perfect supercell, in the DFT code (120 atoms): 50 s on one H100.", "DD-r²SCAN relaxation and search for lower states, in the DFT code (119 atoms): 55 s on one H100.", "r²SCAN relaxation and search for lower states of the perfect supercell, in the DFT code (120 atoms): 319 s on 8 vCPUs (AMD EPYC).", "r²SCAN relaxation and search for lower states, in the DFT code (119 atoms): 622 s on 8 vCPUs (AMD EPYC 9755)."]}